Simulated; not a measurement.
{"material": "Fd-3m Fe₃O₄(100) on Pa-3 RuS₂(100)", "family": "metals on semiconductors and insulators", "design": {"substrate": "RuS2", "film": "Fe3O4", "fit": 1}, "method": "One abrupt interface between two stoichiometric slabs in vacuum, at 0 K, with the film strained to the substrate. Indices are on the axes of each space group's standard setting. Each crystal was relaxed beforehand in r²SCAN+rVV10 in VASP. The learned potential PET-MAD ranked its faces and endings, and with D3 chose the arrangement, and but for magnetic metals and some other magnets set the film's thinning and inner displacements and each slab's far face, which DFT holds as they are. r²SCAN+rVV10 in our DFT code (PAW, 480 eV, dipole correction) relaxed up to 6 Å on each side of the interface, and the same atoms of each slab alone, for up to three pairs of endings. The values are those of the pair with the highest work of separation less the cost of its two cuts, which is the potential's less what the bare slabs gain in DFT. Band edges are those of the unstrained bulk crystals in HSE06, plus any spin–orbit shift from r²SCAN in VASP, lined up by the atoms' potentials in each slab's middle, and followed to the interface along any field there.", "check_against_measurements": {"summary": "The barriers were compared with published measurements on 249 pairs, whatever face was measured and with a pair's two barriers related by its measured gap, and were 0.45 eV off for electrons and 0.53 for holes (root mean square), with the largest misses on wide gaps. Their differences between two substrates under one metal beat predicting none, though for electrons only narrowly without the gaps of over 5 eV, but those between two metals on one substrate didn't: they were 0.44 eV off against 0.38, though 70% of those measured at 0.2 eV or more had the right sign. The works were compared with those of 62 pairs, mostly from liquid drops on ceramics or glass and then raised by 28% (the median by which the solid metals' calculated surface energies exceed their liquids' measured surface tensions), and were 0.76 J/m² too high on average, most of all on nitrides, SiC and diamond, and their differences were worse than predicting none (1.04 against 0.54 J/m²). The dipole is unchecked. Where two metals' barriers were calculated to differ by 0.65 eV or more, the measured difference was typically a third of that, so a ranking of metals is the calculation's, and may not hold in real contacts. The 25 electron barriers that were calculated at 0.6 eV or less, with 1.5 eV or more for holes, were 0.5 eV too low on average. About a fifth of the library was added after this comparison: most of its magnets, ordered alloys and semimetals, every crystal of over 24 atoms, and those with Pr, Nd or a noble gas. Eleven electron barriers with those metals, seven of them Cr's, were then 0.77 eV off, or 0.43 without Cr on BN, which was 2.2 eV too low. Three more were stopped unfinished.", "properties": {"electron barrier": {"bar": "missed, with an error in a change of substrate of 0.63 eV, against a bar of 0.40 and 1.31 for predicting no change", "least_change_taken_as_resolved": "0.65 eV"}, "hole barrier": {"bar": "missed, with an error in a change of substrate of 0.80 eV, against a bar of 0.40 and 1.71 for predicting no change", "least_change_taken_as_resolved": "0.8 eV"}}, "failed": {"a barrier's change between two metals on one substrate": "an error of 0.44 eV, against a bar of 0.40 and 0.38 for predicting no change", "work of separation": "an error in a change of 1.04 J/m², against a bar of 0.45 and 0.54 for predicting no change"}}, "known_limit": "Against measurements of liquid metals on crystals with a gap, this method's works of separation did worse than predicting no change. They are those of ideal, clean faces, and can be many times the measured ones, above all on diamond, SiC and nitrides.", "warnings": ["r²SCAN often makes a magnetic metal's moments too large, as it may Fe₃O₄'s.", "Nothing tests how far the two crystals would react in time, or whether this interface could be grown. Other faces, endings or oxygen contents can give very different values."], "caution": "Some of these results are doubtful; see the notes after them.", "substrate": {"formula": "RuS2", "space_group": "Pa-3", "lattice_lengths_A": [5.618, 5.618, 5.618], "face": "(100)", "cells_in_the_ending": 1, "outer_planes_before_relaxing": "S₂, Ru₂ at 0.6 Å, S₂ at 1.3 Å, S₂ at 2.8 Å", "on_the_relaxed_bare_face": "each element's outermost atom lies at a depth of 0.0 Å for S and 0.7 Å for Ru", "hse06_gap_eV": 1.75, "r2scan_rvv10_gap_without_spin_orbit_coupling_eV": 0.89, "spin_orbit_coupling_included": true, "bare_ionisation_energy_eV": 6.11, "bare_electron_affinity_eV": 4.36}, "film": {"formula": "Fe3O4", "space_group": "Fd-3m", "lattice_lengths_A": [8.33, 8.33, 8.33], "face": "(100)", "cells_in_the_ending": 1, "outer_planes_before_relaxing": "Fe, Fe₂O₄ at 1.0 Å, Fe at 2.1 Å", "on_the_relaxed_bare_face": "each element's outermost atom lies at a depth of 0.0 Å for Fe and 0.3 Å for O", "note": "The lattice lengths are the unstrained crystal's, and the bare levels the strained film's.", "bare_work_function_eV": 3.37}, "fit": "1 cell of Fe₃O₄(100) on 1 of RuS₂(100), with [01-1] along [010], in 31.6 Å² and 90 atoms; the film is strained by −4.6% and −4.6% in the plane and +5.1% along its normal", "values": {"electron_barrier_eV": -0.0, "hole_barrier_eV": 1.75, "work_of_separation_J_per_m2": 1.45, "shortest_distance_across_A": 2.39, "interface_dipole_eV": -0.99}, "standard_errors": {"electron_barrier_eV": 0.2, "hole_barrier_eV": 0.2, "interface_dipole_eV": 0.2}, "definitions": {"electron_barrier_eV": "The substrate's conduction edge less the Fermi level.", "hole_barrier_eV": "The Fermi level less the substrate's valence edge.", "work_of_separation_J_per_m2": "The energy to part the interface into two relaxed slabs, with the film still strained.", "shortest_distance_across_A": "The shortest distance between an atom of the substrate and one of the film.", "interface_dipole_eV": "How far joining raises the film's levels against the substrate's, from where a common vacuum level puts them.", "standard_errors": "Rough allowances for tied endings, a field in a slab, charge in r²SCAN's bands or a semimetal's gap on the k-mesh. They aren't statistical, and leave out the method's own error."}, "search": ["the learned potential PET-MAD, with D3's dispersion, relaxed 32 placings of 2 pairs of endings, and has a work of separation of 3.18 J/m² for this one", "RuS₂ ends, before relaxing and in one cell of its face, in S₂, Ru₂ at 0.6 Å, S₂ at 1.3 Å, S₂ at 2.8 Å", "Fe₃O₄ ends, before relaxing and in one cell of its face, in Fe, Fe₂O₄ at 1.0 Å, Fe at 2.1 Å", "the potential has no spin, and was given V in place of Fe", "in the search, magnetic Fe₃O₄ kept its bulk's structure throughout"], "other_endings": [], "bonding": "shortest distance across 2.39 Å (Fe–S, the film's atom first); contacts within 1.17 times their covalent radii and 0.7 Å of both atoms' shortest: Fe–S 6.3 per nm² at 2.39–2.57 Å, Fe–Ru 6.3 per nm² at 2.57–2.85 Å", "magnetism": ["bulk Fe₃O₄ is ferrimagnetic, with 3.8 µB on Fe (opposed) and 3.8 µB on Fe and 4.0 µB for each formula unit, which came lowest from 7 collinear starts in VASP's r²SCAN before it was relaxed, by 116 meV for each magnetic atom; longer and non-collinear orders weren't tried, and the real crystal's may differ", "in our DFT code's spheres, which differ from VASP's, its magnetic atoms nearest the interface have 3.1 to 3.3 µB on Fe, against 3.2 to 3.4 µB on Fe at the bare face; inside the slab they have 3.4 µB on Fe", "with spins started as in the bulk, the joined cell has 25.7 µB, and its parts 25.7"], "moments_of_the_structures_atoms_bohr_magnetons": [0.0, 0.0, 0.0, 0.0, 0.0, 0.0, 0.0, 0.0, 0.0, 0.0, 0.0, 0.0, 0.0, 0.0, -0.0, -0.0, 0.0, 0.0, 0.0, 0.0, -0.0, 0.0, 0.0, 0.0, 0.0, 0.0, -0.0, -0.0, -0.0, 0.0, 0.0, 0.0, 0.0, -0.01, -0.0, 0.0, -0.0, -0.0, 0.01, -0.0, -0.04, 0.04, -0.01, -0.01, -0.03, -0.11, -0.04, 0.03, 0.04, 0.04, 3.64, 3.64, 0.43, 0.43, -3.45, 0.11, 0.11, 3.64, 3.63, 0.13, 0.14, -3.44, 0.08, 0.09, 3.56, 3.53, 0.08, 0.07, -3.45, 0.07, 0.09, 3.5, 3.5, 0.07, 0.07, -3.46, 0.08, 0.09, 3.48, 3.47, 0.05, 0.07, -3.41, 0.04, 0.05, 3.45, 3.34, 0.05, 0.04, -3.12], "structure": {"cell_A": [[5.618, 0.0, 0.0], [0.0, 5.618, 0.0], [0.0, 0.0, 48.0]], "symbols": "S S Ru Ru S S S S Ru Ru S S S S Ru Ru S S S S Ru Ru S S S S Ru Ru S S S S Ru Ru S S S S Ru Ru S S S S Ru Ru S S O O Fe Fe O O Fe O O Fe Fe O O Fe O O Fe Fe O O Fe O O Fe Fe O O Fe O O Fe Fe O O Fe O O Fe Fe O O Fe", "substrate_atoms": 48, "positions_from_the_learned_potential_A": [[3.44, 3.38, 6.9], [4.99, 0.56, 6.89], [5.59, 2.7, 7.59], [2.85, 5.5, 7.59], [2.18, 2.1, 8.1], [0.63, 4.91, 8.1], [3.43, 4.97, 9.67], [5.0, 2.16, 9.66], [5.61, 5.61, 10.31], [2.82, 2.8, 10.31], [2.17, 0.63, 10.95], [0.64, 3.44, 10.95], [3.44, 3.44, 12.49], [4.99, 0.63, 12.49], [0.0, 2.81, 13.12], [2.81, 0.0, 13.12], [2.18, 2.18, 13.75], [0.63, 4.99, 13.75], [3.44, 4.99, 15.3], [4.99, 2.18, 15.3], [0.0, 0.0, 15.93], [2.81, 2.81, 15.93], [2.18, 0.63, 16.56], [0.63, 3.44, 16.56], [3.44, 3.44, 18.11], [4.99, 0.63, 18.11], [0.0, 2.81, 18.74], [2.81, 0.0, 18.74], [2.18, 2.18, 19.36], [0.63, 4.99, 19.36], [3.44, 4.99, 20.92], [4.99, 2.18, 20.92], [0.0, 0.0, 21.54], [2.81, 2.81, 21.54], [2.18, 0.63, 22.17], [0.63, 3.44, 22.17], [3.43, 3.44, 23.73], [4.99, 0.63, 23.73], [5.61, 2.81, 24.36], [2.82, 0.0, 24.35], [2.16, 2.18, 24.97], [0.64, 4.98, 24.94], [3.42, 5.0, 26.57], [4.95, 2.24, 26.62], [5.58, 0.07, 27.27], [2.77, 2.84, 27.2], [2.22, 0.74, 27.81], [0.61, 3.51, 27.81], [5.57, 0.46, 41.11], [2.87, 0.46, 41.11], [4.22, 1.86, 41.07], [4.22, 4.67, 41.07], [2.87, 3.27, 41.03], [5.57, 3.27, 41.03], [1.41, 0.46, 39.97], [4.22, 4.62, 38.92], [4.22, 1.92, 38.92], [0.01, 3.27, 38.88], [2.82, 3.27, 38.88], [1.41, 1.92, 38.84], [1.41, 4.62, 38.84], [4.22, 0.46, 37.78], [2.76, 3.27, 36.73], [0.06, 3.27, 36.73], [1.41, 4.67, 36.69], [1.41, 1.86, 36.69], [0.06, 0.46, 36.65], [2.76, 0.46, 36.65], [4.22, 3.27, 35.6], [1.41, 1.81, 34.54], [1.41, 4.73, 34.54], [2.82, 0.46, 34.5], [0.01, 0.46, 34.5], [4.22, 4.73, 34.46], [4.22, 1.81, 34.46], [1.41, 3.27, 33.41], [5.57, 0.46, 32.35], [2.87, 0.46, 32.35], [4.22, 1.86, 32.31], [4.22, 4.67, 32.31], [2.87, 3.27, 32.27], [5.57, 3.27, 32.27], [1.41, 0.46, 31.22], [4.22, 4.62, 30.17], [4.22, 1.92, 30.17], [0.01, 3.27, 30.12], [2.82, 3.27, 30.12], [1.41, 1.92, 30.08], [1.41, 4.62, 30.08], [4.22, 0.46, 29.03]], "relaxed_positions_A": [[3.44, 3.38, 6.9], [4.99, 0.56, 6.89], [5.59, 2.7, 7.59], [2.85, 5.5, 7.59], [2.18, 2.1, 8.1], [0.63, 4.91, 8.1], [3.43, 4.97, 9.67], [5.0, 2.16, 9.66], [5.61, 5.61, 10.31], [2.82, 2.8, 10.31], [2.17, 0.63, 10.95], [0.64, 3.44, 10.95], [3.44, 3.44, 12.49], [4.99, 0.63, 12.49], [0.0, 2.81, 13.12], [2.81, 0.0, 13.12], [2.18, 2.18, 13.75], [0.63, 4.99, 13.75], [3.44, 4.99, 15.3], [4.99, 2.18, 15.3], [0.0, 0.0, 15.93], [2.81, 2.81, 15.93], [2.18, 0.63, 16.56], [0.63, 3.44, 16.56], [3.44, 3.44, 18.11], [4.99, 0.63, 18.11], [0.0, 2.81, 18.74], [2.81, 0.0, 18.74], [2.18, 2.18, 19.36], [0.63, 4.99, 19.36], [3.44, 4.99, 20.92], [4.99, 2.18, 20.92], [0.0, 0.0, 21.54], [2.81, 2.81, 21.54], [2.18, 0.63, 22.17], [0.63, 3.44, 22.17], [3.45, 3.44, 23.71], [4.99, 0.63, 23.72], [5.62, 2.81, 24.36], [2.82, -0.0, 24.34], [2.19, 2.18, 24.98], [0.64, 4.98, 24.98], [3.43, 4.96, 26.52], [4.99, 2.16, 26.58], [5.62, -0.05, 27.14], [2.79, 2.77, 27.14], [2.18, 0.64, 27.74], [0.63, 3.44, 27.77], [5.84, 0.25, 41.23], [3.14, 0.25, 41.23], [4.49, 1.66, 41.18], [4.49, 4.46, 41.18], [3.14, 3.06, 41.14], [5.84, 3.06, 41.14], [1.68, 0.25, 40.09], [4.49, 4.41, 39.04], [4.49, 1.71, 39.04], [0.28, 3.06, 39.0], [3.09, 3.06, 39.0], [1.68, 1.71, 38.95], [1.68, 4.41, 38.95], [4.49, 0.25, 37.9], [3.03, 3.06, 36.85], [0.33, 3.06, 36.85], [1.68, 4.46, 36.81], [1.68, 1.66, 36.81], [0.33, 0.25, 36.77], [3.03, 0.25, 36.77], [4.49, 3.06, 35.71], [1.72, 1.7, 34.72], [1.7, 4.55, 34.69], [3.12, 0.27, 34.51], [0.31, 0.32, 34.66], [4.53, 4.5, 34.56], [4.51, 1.65, 34.52], [1.68, 3.1, 33.51], [5.81, 0.32, 32.49], [3.05, 0.33, 32.48], [4.49, 1.74, 32.29], [4.43, 4.54, 32.52], [3.14, 3.12, 32.38], [5.88, 3.16, 32.33], [1.62, 0.29, 31.3], [4.45, 4.43, 30.22], [4.41, 1.74, 30.16], [0.27, 3.1, 30.28], [3.0, 3.1, 29.96], [1.64, 1.78, 30.24], [1.72, 4.45, 30.2], [4.06, 0.24, 29.17]], "largest_force_eV_per_A": 0.072}, "notes_on_the_results": {"warnings": ["The Fermi level has reached r²SCAN's own conduction band, whose carriers hold it back, so the barriers are less sure. The edges are read just behind the relaxed atoms.", "A negative barrier's size isn't reliable, since the edges were corrected after the charge had settled, and the k-mesh misses the band's extremum. It means that there is little or no barrier, and that the other is about the gap."]}, "run_times": ["structure search with the learned potential PET-MAD and D3 (90 atoms): 167 s on 16 vCPUs (AMD EPYC).", "r²SCAN+rVV10 potentials and edges of a bulk crystal in our DFT code (12 atoms): 5 s on 16 vCPUs (AMD EPYC).", "HSE06 band edges of a bulk crystal in our DFT code (12 atoms): 9 s on 16 vCPUs (AMD EPYC).", "r²SCAN+rVV10 relaxation of a slab in our DFT code, 4 runs (42 to 90 atoms): 78 to 3,634 s each on 16 vCPUs (Intel Xeon).", "r²SCAN+rVV10 single point of a slab in our DFT code (90 atoms): 223 s on 60 vCPUs (Intel Xeon).", "r²SCAN+rVV10 single point of a slab in our DFT code, 2 runs (42 to 48 atoms): 54 to 98 s each on 16 vCPUs (Intel Xeon)."]}